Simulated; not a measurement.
{"property": "nucleation of a metal on a surface: a small cluster, flat against heaped", "metal": "Mg", "atoms": 2, "substrate": "Al(111)", "series": ["Mg clusters on Al(111), by the number of atoms", "Clusters of 2 atoms on Al(111), by the metal", "Clusters of 2 Mg atoms, by the substrate"], "slab": "The slab was cut from the bulk crystal, and its lowest 32 atoms are held. Its cell has 64 atoms.", "method": "Plane-wave PAW DFT, with a dipole correction, a 3×3 k-mesh and 0.15 eV of Gaussian smearing, from which the energies are extrapolated to none. r²SCAN+rVV10 (cutoff 450 eV) chose the structures. RPBE (420 eV) and PBEsol (420 eV) relaxed those again wherever they give a value, with no wider search. Each of these has its own lattice constant. In the DFT code each final energy had a search for lower electronic states with collinear spins, which doesn't try every magnetic order. There is no spin–orbit, zero-point or thermal term, and no vibrations were calculated. The free atom is in each method's lowest state, which needn't be the real atom's.", "search": "The learned potentials PET-MAD-S v1.6.0 and PET-OMat-S v1.0.0 (with D3) relaxed 200 random, grown and altered starts, and any that split or came within 4.3 Å of its periodic image was dropped. r²SCAN+rVV10 at 450 eV on a 2×2 k-mesh shifted off Γ began to relax 9 of their low structures, and went on with 6, of which 4 had the full settings. A potential also chose some of the relaxations' steps, but every structure here ends on DFT's own forces (at most 0.06 eV/Å, or 0.08 in the other relaxed methods).", "definitions": "A cluster is heaped if an atom sits on top of others, or stands over 1.2 Å above one and clearly further from the slab, so an upright one counts. Any other is called flat, and can be tilted, puckered or even three-dimensional. Either may be a saddle. One under which a bond of the slab has parted counts apart, as reacted. Reactions, alloying and defects weren't searched for. But for their difference, the energies are of the lower of flat and heaped, and a positive binding is a gain.", "known_errors": "This method missed our own marks against measurements. In r²SCAN+rVV10, dimers' binding on metals had a median error of 47% (0.09 eV; always guessing the measured median gives 34%), too strong in 6 of 14, with the right sign in 10 of 11 changes over 0.1 eV. Lone atoms' binding, nearly all on metals, had a median error of 26% (0.53 eV; always guessing the measured median gives 15%), too strong in 21 of 26, with the right sign in 48 of 62 changes over 0.1 eV. Whether the flat cluster of six is the lower gave the observed wetting in 50 of 59 pairs, and wrongly said 'wets' in 9 and 'does not wet' in 0, while guessing that metals alone are wetted gets 50. No nitride, silica or passivated face was among these. A search of twice the effort from another seed, on 25 random pairs of this sort, ended over 0.1 eV lower for 8 of 129 structures and as much higher for 1 (by at most 1.2 eV, or 11% of that one's binding against free atoms). It found 6 forms that the first hadn't, and missed 3. With a denser mesh (and a metal one layer thicker) or a wider sheet, the binding per atom of 12 clusters of four against free atoms moved by at most 0.09 eV (2%). Heaped less flat moved by at most 0.11 eV (10% of its mean size), but for one case whose new search missed the lowest heap, by 2.0 eV.", "energies_eV": {"heaped less flat, for the whole cluster (positive if flat is lower)": {"r²SCAN+rVV10": 0.98, "RPBE": 0.75, "PBEsol": 1.0}, "binding per atom, against lone adatoms": {"r²SCAN+rVV10": 0.14, "RPBE": 0.14, "PBEsol": 0.14}, "binding of the last atom, against a lone adatom": {"r²SCAN+rVV10": 0.27, "RPBE": 0.28, "PBEsol": 0.28}, "energy per atom over the bulk metal": {"r²SCAN+rVV10": 0.45, "RPBE": 0.39, "PBEsol": 0.38}, "binding per atom, against free atoms": {"r²SCAN+rVV10": 1.37, "RPBE": 0.95, "PBEsol": 1.34}}, "agreement_on_the_sign": {"heaped less flat, for the whole cluster (positive if flat is lower)": "all 3 methods agree", "binding per atom, against lone adatoms": "all 3 methods agree"}, "structures_in_r²SCAN+rVV10": {"surface_cell_ang": [[11.28, 0.0], [5.64, 9.77]], "flat": {"shape": "a line", "raised_atoms": 0, "distances_between_neighbours_ang": [2.99], "each_atom's_nearest_in_the_slab_ang": ["Al 2.87, Al 2.87, Al 2.89", "Al 2.86, Al 2.87, Al 2.88"], "heights_over_the_clean_slab's_highest_atom_but_H_ang": [2.29, 2.28], "largest_move_of_a_slab_atom_but_H_ang": 0.16, "atoms'_Hirshfeld_moments_muB": [0.0, 0.0], "moment_of_the_cell_muB": 0.0, "work_function_eV": 3.7, "binding_within_the_cluster_lifted_off_and_frozen_eV": 0.02, "binding_of_that_frozen_cluster_to_the_slab_eV": 2.72, "distance_to_its_periodic_image_ang": 8.8, "atoms_from_its_middle_ang": ["Mg -0.04 -1.50 0.00", "Mg 0.04 1.50 0.00"], "nearest_slab_atoms_ang": ["Al 1.45 2.48 -2.29", "Al 0.00 0.00 -2.45", "Al -1.44 -2.49 -2.29", "Al -1.44 2.47 -2.28", "Al 1.44 -2.49 -2.28"]}, "heaped": {"shape": "a line", "raised_atoms": 1, "distances_between_neighbours_ang": [3.05], "each_atom's_nearest_in_the_slab_ang": ["Al 4.81", "Al 2.81, Al 2.82, Al 2.88"], "heights_over_the_clean_slab's_highest_atom_but_H_ang": [4.8, 2.27], "largest_move_of_a_slab_atom_but_H_ang": 0.06, "atoms'_Hirshfeld_moments_muB": [0.0, 0.0], "moment_of_the_cell_muB": 0.0, "work_function_eV": 3.35, "binding_within_the_cluster_lifted_off_and_frozen_eV": 0.05, "binding_of_that_frozen_cluster_to_the_slab_eV": 1.71, "distance_to_its_periodic_image_ang": 10.1, "atoms_from_its_middle_ang": ["Mg -0.02 -0.85 1.27", "Mg 0.02 0.85 -1.27"], "nearest_slab_atoms_ang": ["Al 1.47 1.60 -3.56", "Al -1.46 1.59 -3.55", "Al 0.00 -0.91 -3.54"]}}, "lone_adatom": {"binding_against_the_free_atom_eV": {"r²SCAN+rVV10": 1.23, "RPBE": 0.81, "PBEsol": 1.2}, "in_r²SCAN+rVV10": {"each_atom's_nearest_in_the_slab_ang": ["Al 2.84, Al 2.85, Al 2.85"], "heights_over_the_clean_slab's_highest_atom_but_H_ang": [2.28], "largest_move_of_a_slab_atom_but_H_ang": 0.06, "atoms'_Hirshfeld_moments_muB": [0.0], "moment_of_the_cell_muB": 0.0, "work_function_eV": 3.83}}, "free_atom's_unpaired_electrons": {"r²SCAN+rVV10": 0.0, "RPBE": 0.0, "PBEsol": 0.0}, "bulk_metal_cohesive_energy_eV": {"r²SCAN+rVV10": 1.82, "RPBE": 1.33, "PBEsol": 1.72}, "clean_slab_in_r²SCAN+rVV10": {"work_function_eV": 4.14}, "run_times": ["search for a cluster's structures on the learned potential PET-MAD-S v1.6.0, 2 runs (65 to 66 atoms): 137 to 339 s each on 8 vCPUs (AMD EPYC).", "search for a cluster's structures on the learned potential PET-OMat-S v1.0.0, 2 runs (65 to 66 atoms): 73 to 132 s each on 8 vCPUs (AMD EPYC, Intel Xeon).", "r²SCAN+rVV10 points of a first look at a cluster (first steps chosen on PET-MAD-S v1.6.0, corrected to them), in the DFT code, 6 runs (65 to 66 atoms): 15 to 19 s each on one H100.", "r²SCAN+rVV10 points of a first look at a cluster (first steps chosen on PET-OMat-S v1.0.0, corrected to them), in the DFT code, 5 runs (66 atoms): 14 to 29 s each on one H100.", "r²SCAN+rVV10 points that relax a cluster, with the search for lower states (first steps chosen on PET-OMat-S v1.0.0, corrected to them), in the DFT code, 3 runs (66 atoms): 20 to 42 s each on one H100.", "r²SCAN+rVV10 points that relax a cluster, with the search for lower states (first steps chosen on PET-MAD-S v1.6.0, corrected to them), in the DFT code, 3 runs (65 to 66 atoms): 22 to 24 s each on one H100.", "RPBE points that relax a cluster, with the search for lower states (first steps chosen on PET-MAD-S v1.6.0, corrected to them), in the DFT code, 2 runs (65 to 66 atoms): 18 to 19 s each on one H100.", "PBEsol points that relax a cluster, with the search for lower states (first steps chosen on PET-MAD-S v1.6.0, corrected to them), in the DFT code, 2 runs (65 to 66 atoms): 27 to 29 s each on one H100.", "r²SCAN+rVV10 single points of a cluster lifted off its slab, with the search for lower states, in the DFT code, 2 runs (2 atoms): 9 s each on one H100.", "RPBE points that relax a cluster, with the search for lower states (first steps chosen on PET-OMat-S v1.0.0, corrected to them), in the DFT code (66 atoms): 19 s on one H100.", "PBEsol points that relax a cluster, with the search for lower states (first steps chosen on PET-OMat-S v1.0.0, corrected to them), in the DFT code (66 atoms): 18 s on one H100.", "r²SCAN+rVV10 relaxation of a bulk metal in the DFT code, 2 runs (1 to 2 atoms): 7 to 15 s each on 8 vCPUs (AMD EPYC).", "r²SCAN+rVV10 relaxation of a clean slab (64 atoms): 83 s on 16 vCPUs (AMD EPYC).", "test of whether clusters break a slab's bonds, on the learned potential PET-MAD-S v1.6.0 (68 atoms): 121 s on 4 vCPUs (AMD EPYC).", "test of whether clusters break a slab's bonds, on the learned potential PET-OMat-S v1.0.0 (68 atoms): 53 s on 4 vCPUs (AMD EPYC).", "RPBE relaxation of a bulk metal in the DFT code, 2 runs (1 to 2 atoms): 6 to 7 s each on 8 vCPUs (AMD EPYC).", "RPBE relaxation of a clean slab, 2 runs (64 atoms): 8 to 51 s each on 16 vCPUs (AMD EPYC).", "PBEsol relaxation of a bulk metal in the DFT code, 2 runs (1 to 2 atoms): 5 to 7 s each on 8 vCPUs (AMD EPYC).", "PBEsol relaxation of a clean slab, 2 runs (64 atoms): 7 to 42 s each on 16 vCPUs (AMD EPYC).", "r²SCAN+rVV10 single point of a clean slab, with the search for lower states, in the DFT code (64 atoms): 96 s on 16 vCPUs (AMD EPYC).", "r²SCAN+rVV10 states of a free atom in the DFT code (1 atoms): 36 s on 8 vCPUs (AMD EPYC).", "RPBE single point of a clean slab, with the search for lower states, in the DFT code (64 atoms): 65 s on 16 vCPUs (AMD EPYC).", "RPBE states of a free atom in the DFT code (1 atoms): 7 s on 8 vCPUs (AMD EPYC).", "PBEsol single point of a clean slab, with the search for lower states, in the DFT code (64 atoms): 65 s on 16 vCPUs (AMD EPYC).", "PBEsol states of a free atom in the DFT code (1 atoms): 6 s on 8 vCPUs (AMD EPYC)."]}